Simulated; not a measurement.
{"material": "I23 Bi₁₂GeO₂₀(100) on R-3c TeO₃(01-12)", "family": "junctions of semiconductors and insulators", "design": {"substrate": "TeO3", "film": "Bi12GeO20", "fit": 1}, "method": "One abrupt interface between two stoichiometric slabs in vacuum, at 0 K, with the film strained to the substrate. Indices are on the axes of each space group's standard setting. Each crystal was relaxed beforehand in r²SCAN+rVV10 in VASP. The learned potential PET-MAD ranked its faces and endings, and with D3 chose the arrangement, and but for magnetic metals and some other magnets set the film's thinning and inner displacements and each slab's far face, which DFT holds as they are. r²SCAN+rVV10 in our DFT code (PAW, 480 eV, dipole correction) relaxed up to 6 Å on each side of the interface, and the same atoms of each slab alone, for up to three pairs of endings. The values are those of the pair with the highest work of separation less the cost of its two cuts, which is the potential's less what the bare slabs gain in DFT. Band edges are those of the unstrained bulk crystals in HSE06, plus any spin–orbit shift, lined up by the atoms' potentials in each slab's middle, and followed to the interface along any field there. The spin–orbit shifts of Bi₁₂GeO₂₀ are HSE06's own, on that build. They're how far the whole zone's edges move, against the mean potential, when the coupling is turned on. The spin–orbit shifts of TeO₃ are from r²SCAN in VASP.", "check_against_measurements": {"summary": "The valence offsets were compared with published measurements on 103 pairs, whatever face was measured, and the conduction offsets on 40, many of them derived from measured gaps. They were 0.91 and 0.93 eV off (root mean square). Half of the valence offsets were within 0.38 eV, but 19 missed by over 1 eV, and the worst by 3.9 eV. Sorted afterwards, those with a face that is said to be made neutral by a partly filled plane, or with a warning of a field, did no better than predicting no change, and those with a gap of over 6 eV were about 1.2 eV off. The work and the dipole are unchecked. About a fifth of the library was added after this comparison: most of its magnets, ordered alloys and semimetals, every crystal of over 24 atoms, and those with Pr, Nd or a noble gas.", "properties": {"valence offset": {"bar": "missed, with a mean error in a change of 0.92 eV, against a bar of 0.35 and 1.76 for predicting no change", "least_change_taken_as_resolved": "0.95 eV"}, "conduction offset": {"bar": "missed, with a mean error in a change of 0.70 eV, against a bar of 0.35 and 1.42 for predicting no change", "least_change_taken_as_resolved": "0.95 eV"}}}, "known_limit": "Our DFT code often warns that a k-mesh, which is shifted off Γ, lacks the crystal's symmetry. For 107 bulk crystals with that warning, the HSE06 gaps were within 0.1 eV of VASP's. Its effect on the slabs is untested.", "warnings": ["Only those faces of Bi₁₂GeO₂₀ that have small cells were tried, so it may have one of lower energy.", "Nothing tests how far the two crystals would react in time, or whether this interface could be grown. Other faces, endings or oxygen contents can give very different values."], "caution": "Some of these results are doubtful; see the notes after them.", "substrate": {"formula": "TeO3", "space_group": "R-3c", "lattice_lengths_A": [4.883, 4.883, 13.041], "face": "(01-12)", "cells_in_the_ending": 1, "outer_planes_before_relaxing": "O, O₂ at 1.3 Å, Te₂ at 1.8 Å, O₂ at 2.3 Å (the cut goes through a plane of O₂, and leaves it partly filled, with O)", "on_the_relaxed_bare_face": "each element's outermost atom lies at a depth of 0.0 Å for O and 1.7 Å for Te", "hse06_gap_eV": 3.14, "r2scan_rvv10_gap_without_spin_orbit_coupling_eV": 2.13, "spin_orbit_coupling_included": true, "bare_ionisation_energy_eV": 11.21, "bare_electron_affinity_eV": 8.07}, "film": {"formula": "Bi12GeO20", "space_group": "I23", "lattice_lengths_A": [10.113, 10.113, 10.113], "face": "(100)", "cells_in_the_ending": 1, "outer_planes_before_relaxing": "O₂, Bi₄O₂ at 0.5 Å, O₄ at 1.2 Å, Bi₄O₂ at 1.8 Å", "on_the_relaxed_bare_face": "each element's outermost atom lies at a depth of 0.0 Å for Bi, 0.3 Å for O and 3.9 Å for Ge", "note": "The lattice lengths are the unstrained crystal's, and the bare levels the strained film's.", "hse06_gap_eV": 3.22, "r2scan_rvv10_gap_without_spin_orbit_coupling_eV": 2.82, "spin_orbit_coupling_included": true, "bare_ionisation_energy_eV": 5.66, "bare_electron_affinity_eV": 2.45}, "fit": "1 cell of Bi₁₂GeO₂₀(100) on 4 of TeO₃(01-12), with [010] along [2-1-10], in 101.2 Å² and 324 atoms; the film is strained by +2.5% and −3.4% in the plane and +0.7% along its normal", "values": {"valence_offset_eV": 2.5, "conduction_offset_eV": 2.57, "work_of_separation_J_per_m2": 1.54, "shortest_distance_across_A": 1.84, "interface_dipole_eV": -3.05, "alignment": "staggered (type II), with the lower conduction edge in TeO₃ and the higher valence edge in Bi₁₂GeO₂₀"}, "standard_errors": {}, "definitions": {"valence_offset_eV": "The film's valence edge less the substrate's.", "conduction_offset_eV": "The film's conduction edge less the substrate's.", "work_of_separation_J_per_m2": "The energy to part the interface into two relaxed slabs, with the film still strained.", "shortest_distance_across_A": "The shortest distance between an atom of the substrate and one of the film.", "interface_dipole_eV": "How far joining raises the film's levels against the substrate's, from where a common vacuum level puts them."}, "search": ["the learned potential PET-MAD, with D3's dispersion, relaxed 32 placings of 2 pairs of endings, and has a work of separation of 1.67 J/m² for this one", "TeO₃ ends, before relaxing and in one cell of its face, in O, O₂ at 1.3 Å, Te₂ at 1.8 Å, O₂ at 2.3 Å (the cut goes through a plane of O₂, and leaves it partly filled, with O)", "Bi₁₂GeO₂₀ ends, before relaxing and in one cell of its face, in O₂, Bi₄O₂ at 0.5 Å, O₄ at 1.2 Å, Bi₄O₂ at 1.8 Å", "Bi₁₂GeO₂₀ is chiral, and the search may have laid it in either hand"], "other_endings": ["in the same DFT with Bi₁₂GeO₂₀ ending in O₂, Bi₂GeO₄ at 1.0 Å, Bi₂ at 1.2 Å, O₂ at 2.0 Å, which ranks 0.25 J/m² behind: valence offset +2.33 eV, conduction offset +2.40 eV, dipole −2.27 eV and work of separation 1.29 J/m², with a bare ionisation energy of 6.61 eV for Bi₁₂GeO₂₀ and O–Te nearest across (its joined cell's furthest atom, of O, moved 1.66 Å; less sure, for states deep in a bare slab's gap and a rearranged joined cell)"], "bonding": "shortest distance across 1.84 Å (O–Te, the film's atom first); contacts within 1.17 times their covalent radii and 0.7 Å of both atoms' shortest: O–Te 2.0 per nm² at 1.84–1.85 Å, Bi–O 3.0 per nm² at 2.20–2.38 Å", "structure": {"cell_A": [[9.766, 0.0, 0.0], [0.0, 10.362, 0.0], [0.0, 0.0, 56.0]], "symbols": "O O O Te Te O O O O O O Te Te O O O O O O Te Te O O O O O O Te Te O O O O O O Te Te O O O O O O Te Te O O O O O O Te Te O O O O O O Te Te O O O O O O Te Te O O O O O O Te Te O O O O O O Te Te O O O O O O Te Te O O O O O O Te Te O O O O O O Te Te O O O O O O Te Te O O O O O O Te Te O O O O O O Te Te O O O O O O Te Te O O O O O O Te Te O O O O O O Te Te O O O O O O Te Te O O O O O O Te Te O O O O O O Te Te O O O O O O Te Te O O O O O Bi Bi O O Ge O O Bi Bi O O O O Bi Bi Bi Bi O O O O O O O O Bi Bi Bi Bi O O O O Bi Bi O O Ge O O Bi Bi O O O O Bi Bi Bi Bi O O O O O O O O Bi Bi Bi Bi O O O O Bi Bi O O Ge O O Bi Bi O O O O Bi Bi Bi Bi O O O O O O O O Bi Bi Bi Bi O O O O Bi Bi O O Ge O O Bi Bi O O O O Bi Bi Bi Bi O O O O O O O O Bi Bi Bi Bi O O", "substrate_atoms": 192, "positions_from_the_learned_potential_A": [[1.81, 4.13, 6.87], [4.14, 5.04, 8.14], [3.47, 2.42, 8.04], [2.45, 4.05, 8.54], [9.75, 1.45, 8.89], [0.91, 3.06, 9.27], [1.65, 0.57, 9.18], [4.09, 1.29, 10.57], [3.14, 3.9, 10.41], [1.57, 2.1, 11.75], [0.86, 4.71, 11.73], [0.0, 1.15, 12.32], [2.44, 3.75, 12.24], [3.32, 0.19, 12.8], [4.01, 2.78, 12.8], [1.76, 3.6, 14.07], [0.69, 1.01, 14.07], [4.01, 4.43, 15.35], [3.32, 1.84, 15.35], [2.44, 3.46, 15.85], [0.0, 0.87, 15.85], [0.88, 2.49, 16.35], [1.56, 5.08, 16.35], [4.2, 0.72, 17.62], [3.13, 3.31, 17.62], [1.56, 1.55, 18.9], [0.88, 4.14, 18.9], [0.0, 0.58, 19.4], [2.44, 3.17, 19.4], [3.32, 4.79, 19.89], [4.01, 2.2, 19.89], [1.76, 3.02, 21.17], [0.69, 0.43, 21.17], [4.01, 3.85, 22.44], [3.32, 1.26, 22.44], [2.43, 2.89, 22.96], [0.01, 0.29, 22.96], [0.85, 1.93, 23.49], [1.58, 4.52, 23.51], [4.18, 0.14, 24.79], [3.15, 2.73, 24.78], [1.56, 0.94, 25.98], [0.8, 3.5, 26.0], [0.02, 10.32, 26.56], [2.41, 2.57, 26.56], [3.3, 4.21, 27.13], [3.97, 1.58, 27.16], [0.38, 4.99, 28.42], [1.81, 9.31, 6.87], [4.14, 10.23, 8.14], [3.47, 7.6, 8.04], [2.45, 9.24, 8.54], [9.75, 6.63, 8.89], [0.91, 8.24, 9.27], [1.65, 5.75, 9.18], [4.09, 6.47, 10.57], [3.14, 9.08, 10.41], [1.57, 7.28, 11.75], [0.86, 9.89, 11.73], [0.0, 6.33, 12.32], [2.44, 8.93, 12.24], [3.32, 5.37, 12.8], [4.01, 7.96, 12.8], [1.76, 8.79, 14.07], [0.69, 6.19, 14.07], [4.01, 9.61, 15.35], [3.32, 7.02, 15.35], [2.44, 8.64, 15.85], [0.0, 6.05, 15.85], [0.88, 7.67, 16.35], [1.56, 10.26, 16.35], [4.2, 5.9, 17.62], [3.13, 8.5, 17.62], [1.56, 6.73, 18.9], [0.88, 9.32, 18.9], [0.0, 5.76, 19.4], [2.44, 8.35, 19.4], [3.32, 9.97, 19.89], [4.01, 7.38, 19.89], [1.76, 8.21, 21.17], [0.69, 5.62, 21.17], [4.01, 9.03, 22.44], [3.32, 6.44, 22.44], [2.43, 8.06, 22.96], [0.0, 5.47, 22.97], [0.85, 7.11, 23.5], [1.58, 9.7, 23.51], [4.21, 5.31, 24.81], [3.14, 7.9, 24.78], [1.55, 6.07, 26.0], [0.8, 8.66, 25.98], [9.75, 5.13, 26.59], [2.39, 7.71, 26.55], [3.25, 9.35, 27.13], [4.0, 6.8, 27.13], [0.47, 10.19, 28.35], [6.69, 4.13, 6.87], [9.02, 5.04, 8.14], [8.35, 2.42, 8.04], [7.34, 4.05, 8.54], [4.87, 1.45, 8.89], [5.79, 3.06, 9.27], [6.53, 0.57, 9.18], [8.97, 1.29, 10.57], [8.02, 3.9, 10.41], [6.45, 2.1, 11.75], [5.74, 4.71, 11.73], [4.89, 1.15, 12.32], [7.33, 3.75, 12.24], [8.2, 0.19, 12.8], [8.89, 2.78, 12.8], [6.64, 3.6, 14.07], [5.57, 1.01, 14.07], [8.89, 4.43, 15.35], [8.2, 1.84, 15.35], [7.32, 3.46, 15.85], [4.88, 0.87, 15.85], [5.76, 2.49, 16.35], [6.45, 5.08, 16.35], [9.08, 0.72, 17.62], [8.01, 3.31, 17.62], [6.45, 1.55, 18.9], [5.76, 4.14, 18.9], [4.88, 0.58, 19.4], [7.32, 3.17, 19.4], [8.2, 4.79, 19.89], [8.89, 2.2, 19.89], [6.64, 3.02, 21.17], [5.57, 0.43, 21.17], [8.89, 3.85, 22.44], [8.2, 1.26, 22.44], [7.32, 2.89, 22.9], [4.89, 0.29, 22.96], [5.78, 1.92, 23.53], [6.47, 4.5, 23.51], [9.03, 0.17, 24.79], [8.15, 2.74, 24.66], [6.47, 0.92, 26.08], [5.7, 3.44, 26.04], [4.84, 10.33, 26.59], [7.36, 2.58, 26.32], [8.1, 4.15, 27.11], [8.75, 1.58, 27.19], [5.64, 5.07, 28.31], [6.69, 9.31, 6.87], [9.02, 10.23, 8.14], [8.35, 7.6, 8.04], [7.34, 9.24, 8.54], [4.87, 6.63, 8.89], [5.79, 8.24, 9.27], [6.53, 5.75, 9.18], [8.97, 6.47, 10.57], [8.02, 9.08, 10.41], [6.45, 7.28, 11.75], [5.74, 9.89, 11.73], [4.89, 6.33, 12.32], [7.33, 8.93, 12.24], [8.2, 5.37, 12.8], [8.89, 7.96, 12.8], [6.64, 8.79, 14.07], [5.57, 6.19, 14.07], [8.89, 9.61, 15.35], [8.2, 7.02, 15.35], [7.32, 8.64, 15.85], [4.88, 6.05, 15.85], [5.76, 7.67, 16.35], [6.45, 10.26, 16.35], [9.08, 5.9, 17.62], [8.01, 8.5, 17.62], [6.45, 6.73, 18.9], [5.76, 9.32, 18.9], [4.88, 5.76, 19.4], [7.32, 8.35, 19.4], [8.2, 9.97, 19.89], [8.89, 7.38, 19.89], [6.64, 8.21, 21.17], [5.57, 5.62, 21.17], [8.89, 9.03, 22.44], [8.2, 6.44, 22.44], [7.32, 8.07, 22.89], [4.89, 5.47, 22.98], [5.77, 7.12, 23.5], [6.47, 9.68, 23.51], [9.02, 5.34, 24.8], [8.18, 7.96, 24.64], [6.49, 6.13, 25.93], [5.71, 8.65, 26.01], [4.91, 5.17, 26.62], [7.37, 7.76, 26.27], [8.11, 9.3, 27.1], [8.76, 6.77, 27.16], [5.51, 10.08, 28.32], [8.45, 4.69, 49.13], [6.34, 2.53, 49.13], [4.32, 5.19, 47.92], [0.7, 2.04, 47.92], [9.56, 7.58, 48.17], [5.24, 10.01, 48.17], [7.4, 3.61, 48.28], [9.61, 0.18, 47.77], [5.18, 7.05, 47.78], [4.55, 1.55, 48.31], [0.48, 5.67, 48.31], [6.37, 4.58, 47.18], [8.42, 2.64, 47.19], [2.55, 1.05, 47.05], [2.48, 6.18, 47.05], [7.27, 0.21, 46.57], [7.52, 7.02, 46.57], [0.77, 8.97, 46.67], [4.25, 8.61, 46.67], [5.35, 1.68, 46.32], [9.45, 5.54, 46.32], [3.97, 4.15, 45.98], [1.06, 3.07, 45.98], [6.11, 8.85, 45.73], [8.68, 8.73, 45.72], [4.27, 6.93, 45.03], [0.76, 0.3, 45.04], [9.06, 3.82, 45.04], [5.74, 3.41, 45.04], [2.58, 5.67, 45.0], [2.44, 1.55, 45.0], [7.31, 6.18, 44.61], [7.48, 1.05, 44.61], [3.46, 9.9, 44.25], [1.56, 7.69, 44.25], [9.17, 0.25, 43.35], [5.62, 6.97, 43.34], [4.9, 2.21, 43.35], [0.12, 5.01, 43.35], [2.51, 8.79, 43.23], [4.91, 5.01, 43.1], [0.12, 2.22, 43.11], [9.16, 6.96, 43.11], [5.63, 0.26, 43.11], [1.48, 9.76, 42.17], [3.54, 7.82, 42.18], [7.51, 6.17, 41.87], [7.28, 1.05, 41.87], [2.35, 5.49, 41.44], [2.67, 1.74, 41.43], [5.71, 3.83, 41.41], [9.08, 3.39, 41.4], [0.59, 6.78, 41.23], [4.43, 0.44, 41.23], [8.69, 8.95, 40.71], [6.1, 8.64, 40.71], [1.21, 3.78, 40.67], [3.81, 3.45, 40.67], [9.32, 1.6, 40.13], [5.46, 5.62, 40.14], [4.21, 9.0, 39.97], [0.82, 8.6, 39.98], [7.53, 0.3, 39.93], [7.26, 6.92, 39.93], [2.42, 1.02, 39.48], [2.6, 6.2, 39.48], [8.33, 4.68, 39.19], [6.46, 2.55, 39.19], [4.28, 5.43, 38.25], [0.74, 1.79, 38.25], [0.02, 7.39, 38.26], [5.01, 10.19, 38.26], [7.4, 3.61, 38.14], [0.02, 10.19, 38.01], [5.0, 7.4, 38.01], [4.27, 1.78, 38.02], [0.75, 5.44, 38.02], [6.36, 4.57, 37.08], [8.42, 2.64, 37.08], [2.63, 0.99, 36.77], [2.4, 6.23, 36.77], [7.24, 0.31, 36.34], [7.55, 6.92, 36.34], [0.83, 9.01, 36.31], [4.19, 8.57, 36.31], [5.47, 1.6, 36.13], [9.32, 5.62, 36.14], [3.81, 3.76, 35.62], [1.21, 3.46, 35.62], [6.09, 8.96, 35.57], [8.7, 8.63, 35.58], [4.44, 6.78, 35.04], [0.58, 0.44, 35.04], [9.09, 3.82, 34.88], [5.7, 3.42, 34.88], [2.65, 5.48, 34.83], [2.37, 1.74, 34.83], [7.38, 6.23, 34.38], [7.48, 1.04, 34.43], [3.47, 9.89, 34.32], [1.62, 7.75, 34.22], [9.13, 0.23, 33.2], [5.59, 6.91, 33.08], [4.93, 2.29, 33.12], [0.14, 4.91, 33.18], [2.56, 8.86, 33.22], [4.84, 4.92, 33.11], [0.04, 2.24, 33.13], [9.31, 6.84, 32.76], [5.57, 0.33, 32.8], [1.46, 9.79, 32.23], [3.7, 8.07, 32.14], [7.79, 5.93, 31.54], [7.28, 1.03, 31.66], [2.13, 5.36, 29.65], [2.23, 1.87, 30.25], [5.4, 3.93, 31.27], [9.06, 3.26, 31.42], [0.98, 6.76, 30.95], [4.36, 0.44, 30.98], [8.84, 8.77, 30.47], [6.32, 8.66, 30.61], [1.22, 3.73, 30.81], [3.64, 3.53, 30.35], [9.63, 1.38, 30.51], [5.24, 6.09, 30.76], [4.37, 8.99, 29.98], [1.12, 8.78, 30.1], [7.92, 0.21, 29.76], [7.01, 6.75, 29.79], [1.73, 2.52, 28.3], [1.77, 7.47, 28.31]], "relaxed_positions_A": [[1.81, 4.13, 6.87], [4.14, 5.04, 8.14], [3.47, 2.42, 8.04], [2.45, 4.05, 8.54], [9.75, 1.45, 8.89], [0.91, 3.06, 9.27], [1.65, 0.57, 9.18], [4.09, 1.29, 10.57], [3.14, 3.9, 10.41], [1.57, 2.1, 11.75], [0.86, 4.71, 11.73], [0.0, 1.15, 12.32], [2.44, 3.75, 12.24], [3.32, 0.19, 12.8], [4.01, 2.78, 12.8], [1.76, 3.6, 14.07], [0.69, 1.01, 14.07], [4.01, 4.43, 15.35], [3.32, 1.84, 15.35], [2.44, 3.46, 15.85], [0.0, 0.87, 15.85], [0.88, 2.49, 16.35], [1.56, 5.08, 16.35], [4.2, 0.72, 17.62], [3.13, 3.31, 17.62], [1.56, 1.55, 18.9], [0.88, 4.14, 18.9], [0.0, 0.58, 19.4], [2.44, 3.17, 19.4], [3.32, 4.79, 19.89], [4.01, 2.2, 19.89], [1.76, 3.02, 21.17], [0.69, 0.43, 21.17], [4.01, 3.85, 22.44], [3.32, 1.26, 22.44], [2.44, 2.88, 22.97], [-0.0, 0.29, 22.97], [0.86, 1.92, 23.45], [1.57, 4.51, 23.46], [4.21, 0.13, 24.77], [3.12, 2.73, 24.75], [1.55, 0.96, 25.95], [0.83, 3.51, 25.97], [0.05, 10.32, 26.55], [2.41, 2.57, 26.55], [3.31, 4.2, 27.06], [3.98, 1.59, 27.09], [0.43, 4.98, 28.38], [1.81, 9.31, 6.87], [4.14, 10.23, 8.14], [3.47, 7.6, 8.04], [2.45, 9.24, 8.54], [9.75, 6.63, 8.89], [0.91, 8.24, 9.27], [1.65, 5.75, 9.18], [4.09, 6.47, 10.57], [3.14, 9.08, 10.41], [1.57, 7.28, 11.75], [0.86, 9.89, 11.73], [0.0, 6.33, 12.32], [2.44, 8.93, 12.24], [3.32, 5.37, 12.8], [4.01, 7.96, 12.8], [1.76, 8.79, 14.07], [0.69, 6.19, 14.07], [4.01, 9.61, 15.35], [3.32, 7.02, 15.35], [2.44, 8.64, 15.85], [0.0, 6.05, 15.85], [0.88, 7.67, 16.35], [1.56, 10.26, 16.35], [4.2, 5.9, 17.62], [3.13, 8.5, 17.62], [1.56, 6.73, 18.9], [0.88, 9.32, 18.9], [0.0, 5.76, 19.4], [2.44, 8.35, 19.4], [3.32, 9.97, 19.89], [4.01, 7.38, 19.89], [1.76, 8.21, 21.17], [0.69, 5.62, 21.17], [4.01, 9.03, 22.44], [3.32, 6.44, 22.44], [2.44, 8.06, 22.97], [-0.0, 5.47, 22.98], [0.86, 7.1, 23.45], [1.57, 9.69, 23.46], [4.24, 5.3, 24.78], [3.12, 7.9, 24.75], [1.55, 6.09, 25.96], [0.83, 8.68, 25.95], [9.78, 5.13, 26.58], [2.39, 7.71, 26.55], [3.27, 9.35, 27.06], [4.01, 6.78, 27.07], [0.52, 10.2, 28.31], [6.69, 4.13, 6.87], [9.02, 5.04, 8.14], [8.35, 2.42, 8.04], [7.34, 4.05, 8.54], [4.87, 1.45, 8.89], [5.79, 3.06, 9.27], [6.53, 0.57, 9.18], [8.97, 1.29, 10.57], [8.02, 3.9, 10.41], [6.45, 2.1, 11.75], [5.74, 4.71, 11.73], [4.89, 1.15, 12.32], [7.33, 3.75, 12.24], [8.2, 0.19, 12.8], [8.89, 2.78, 12.8], [6.64, 3.6, 14.07], [5.57, 1.01, 14.07], [8.89, 4.43, 15.35], [8.2, 1.84, 15.35], [7.32, 3.46, 15.85], [4.88, 0.87, 15.85], [5.76, 2.49, 16.35], [6.45, 5.08, 16.35], [9.08, 0.72, 17.62], [8.01, 3.31, 17.62], [6.45, 1.55, 18.9], [5.76, 4.14, 18.9], [4.88, 0.58, 19.4], [7.32, 3.17, 19.4], [8.2, 4.79, 19.89], [8.89, 2.2, 19.89], [6.64, 3.02, 21.17], [5.57, 0.43, 21.17], [8.89, 3.85, 22.44], [8.2, 1.26, 22.44], [7.33, 2.88, 22.9], [4.88, 0.29, 22.97], [5.79, 1.91, 23.48], [6.47, 4.49, 23.46], [9.05, 0.16, 24.77], [8.12, 2.73, 24.64], [6.46, 0.93, 26.04], [5.73, 3.45, 26.0], [4.86, 10.33, 26.59], [7.36, 2.58, 26.31], [8.12, 4.14, 27.05], [8.75, 1.57, 27.13], [5.65, 5.02, 28.28], [6.69, 9.31, 6.87], [9.02, 10.23, 8.14], [8.35, 7.6, 8.04], [7.34, 9.24, 8.54], [4.87, 6.63, 8.89], [5.79, 8.24, 9.27], [6.53, 5.75, 9.18], [8.97, 6.47, 10.57], [8.02, 9.08, 10.41], [6.45, 7.28, 11.75], [5.74, 9.89, 11.73], [4.89, 6.33, 12.32], [7.33, 8.93, 12.24], [8.2, 5.37, 12.8], [8.89, 7.96, 12.8], [6.64, 8.79, 14.07], [5.57, 6.19, 14.07], [8.89, 9.61, 15.35], [8.2, 7.02, 15.35], [7.32, 8.64, 15.85], [4.88, 6.05, 15.85], [5.76, 7.67, 16.35], [6.45, 10.26, 16.35], [9.08, 5.9, 17.62], [8.01, 8.5, 17.62], [6.45, 6.73, 18.9], [5.76, 9.32, 18.9], [4.88, 5.76, 19.4], [7.32, 8.35, 19.4], [8.2, 9.97, 19.89], [8.89, 7.38, 19.89], [6.64, 8.21, 21.17], [5.57, 5.62, 21.17], [8.89, 9.03, 22.44], [8.2, 6.44, 22.44], [7.33, 8.06, 22.9], [4.88, 5.47, 22.98], [5.78, 7.1, 23.46], [6.46, 9.67, 23.46], [9.06, 5.33, 24.77], [8.12, 7.94, 24.65], [6.47, 6.14, 25.92], [5.73, 8.66, 26.0], [4.92, 5.15, 26.62], [7.36, 7.75, 26.31], [8.14, 9.3, 27.07], [8.79, 6.75, 27.1], [5.5, 10.12, 28.3], [8.43, 4.71, 49.14], [6.32, 2.56, 49.15], [4.3, 5.21, 47.93], [0.68, 2.06, 47.93], [9.54, 7.6, 48.18], [5.22, 10.03, 48.18], [7.38, 3.64, 48.3], [9.59, 0.2, 47.78], [5.16, 7.07, 47.79], [4.53, 1.57, 48.32], [0.46, 5.7, 48.32], [6.35, 4.6, 47.2], [8.4, 2.67, 47.2], [2.53, 1.07, 47.07], [2.46, 6.2, 47.06], [7.25, 0.23, 46.58], [7.5, 7.04, 46.59], [0.75, 9.0, 46.68], [4.23, 8.63, 46.68], [5.33, 1.71, 46.34], [9.43, 5.57, 46.34], [3.95, 4.18, 45.99], [1.04, 3.09, 45.99], [6.09, 8.88, 45.74], [8.66, 8.76, 45.74], [4.25, 6.95, 45.05], [0.74, 0.33, 45.05], [9.04, 3.84, 45.06], [5.72, 3.43, 45.05], [2.56, 5.69, 45.01], [2.42, 1.58, 45.01], [7.29, 6.2, 44.62], [7.46, 1.07, 44.62], [3.44, 9.92, 44.26], [1.54, 7.72, 44.27], [9.15, 0.28, 43.36], [5.6, 7.0, 43.36], [4.88, 2.24, 43.37], [0.1, 5.04, 43.36], [2.49, 8.82, 43.25], [4.89, 5.03, 43.12], [0.1, 2.24, 43.12], [9.14, 6.99, 43.12], [5.61, 0.29, 43.12], [1.46, 9.78, 42.19], [3.52, 7.85, 42.19], [7.49, 6.2, 41.88], [7.26, 1.07, 41.88], [2.33, 5.51, 41.45], [2.65, 1.76, 41.45], [5.69, 3.85, 41.42], [9.06, 3.42, 41.42], [0.57, 6.81, 41.24], [4.41, 0.47, 41.24], [8.67, 8.97, 40.72], [6.08, 8.66, 40.73], [1.19, 3.8, 40.68], [3.79, 3.47, 40.68], [9.3, 1.63, 40.14], [5.44, 5.65, 40.15], [4.19, 9.02, 39.99], [0.8, 8.62, 39.99], [7.51, 0.32, 39.94], [7.24, 6.95, 39.94], [2.4, 1.04, 39.5], [2.58, 6.23, 39.5], [8.31, 4.7, 39.2], [6.44, 2.57, 39.21], [4.26, 5.46, 38.27], [0.72, 1.81, 38.26], [0.0, 7.42, 38.27], [4.99, 10.22, 38.27], [7.38, 3.63, 38.15], [0.0, 10.21, 38.02], [4.98, 7.42, 38.03], [4.25, 1.81, 38.03], [0.73, 5.47, 38.03], [6.34, 4.6, 37.09], [8.4, 2.67, 37.1], [2.61, 1.02, 36.79], [2.38, 6.26, 36.79], [7.22, 0.33, 36.36], [7.53, 6.94, 36.35], [0.81, 9.03, 36.33], [4.17, 8.6, 36.32], [5.45, 1.62, 36.15], [9.3, 5.65, 36.15], [3.79, 3.79, 35.63], [1.19, 3.48, 35.63], [6.07, 8.98, 35.59], [8.68, 8.65, 35.59], [4.42, 6.81, 35.05], [0.56, 0.47, 35.05], [9.07, 3.84, 34.89], [5.68, 3.44, 34.9], [2.63, 5.5, 34.84], [2.35, 1.77, 34.84], [7.37, 6.27, 34.35], [7.45, 1.08, 34.43], [3.44, 9.92, 34.27], [1.57, 7.76, 34.15], [9.1, 0.25, 33.25], [5.57, 6.95, 33.15], [4.92, 2.34, 33.1], [0.09, 4.93, 33.16], [2.53, 8.88, 33.2], [4.83, 4.97, 33.09], [0.04, 2.25, 33.11], [9.26, 6.87, 32.81], [5.55, 0.38, 32.84], [1.43, 9.82, 32.19], [3.66, 8.09, 32.1], [7.79, 5.98, 31.46], [7.27, 1.08, 31.67], [2.13, 5.4, 29.71], [2.2, 1.9, 30.28], [5.39, 3.99, 31.27], [9.01, 3.28, 31.44], [0.96, 6.8, 30.95], [4.34, 0.47, 30.99], [8.8, 8.8, 30.45], [6.3, 8.74, 30.63], [1.16, 3.76, 30.78], [3.6, 3.57, 30.38], [9.61, 1.42, 30.47], [5.2, 6.15, 30.71], [4.32, 9.0, 30.05], [1.07, 8.8, 30.14], [7.86, 0.26, 29.8], [6.96, 6.85, 29.79], [1.76, 2.5, 28.28], [1.78, 7.49, 28.28]], "largest_force_eV_per_A": 0.063}, "notes_on_the_results": {"warnings": ["Alone, the slab of TeO₃ has states deep in its gap, as a face that isn't fully reconstructed does. Its bare levels, the dipole and the work may therefore be far from a real surface's, and so may the line-up where the crystals hardly bond.", "The joined cell has rearranged, moving an atom of O in Bi₁₂GeO₂₀ by 1.9 Å, and another search could end elsewhere.", "Alone, the slab of Bi₁₂GeO₂₀ has rearranged, moving an atom of O by 2.1 Å. Its bare levels are that slab's, and the work is measured against it.", "The comparison with measurements had no search of the whole zone, and took every spin–orbit shift from r²SCAN, so it doesn't test how the edges of Bi₁₂GeO₂₀ are found here."]}, "run_times": ["structure search with the learned potential PET-MAD and D3 (324 atoms): 1,526 s on 16 vCPUs (Intel Xeon).", "r²SCAN+rVV10 potentials and edges of a bulk crystal in our DFT code, 2 runs (8 to 33 atoms): 7 to 10 s each on 16 vCPUs (AMD EPYC, Intel Xeon).", "HSE06 band edges of a bulk crystal in our DFT code (8 atoms): 11 s on 16 vCPUs (AMD EPYC).", "HSE06 band edges of a bulk crystal in our DFT code (33 atoms): 19 s on 60 vCPUs (AMD EPYC).", "r²SCAN+rVV10 relaxation of a slab in our DFT code, 5 runs (132 to 324 atoms): 112 to 2,052 s each on 16 vCPUs (AMD EPYC, Intel Xeon).", "r²SCAN+rVV10 single point of a slab in our DFT code, 5 runs (132 to 324 atoms): 70 to 839 s each on 16 vCPUs (AMD EPYC, Intel Xeon).", "HSE06 band edges of TeO₃, at listed points and over the zone, in our DFT code (8 atoms): 14 s on 16 vCPUs (AMD EPYC).", "HSE06 band edges of Bi₁₂GeO₂₀, at listed points and over the zone, in our DFT code (33 atoms): 41 s on 16 vCPUs (AMD EPYC).", "HSE06 band edges of Bi₁₂GeO₂₀ over the zone, without and with spin–orbit coupling, each started from r²SCAN, in our DFT code (33 atoms): 782 s on 16 vCPUs (Intel Xeon)."]}